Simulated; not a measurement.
{"kind": "a ferroelectric domain wall in a random alloy", "material": "Al₀.₇₉₂La₀.₂₀₈N", "phase": "wurtzite (P6₃mc), whose non-polar parent has flat hexagonal layers. That phase is assumed, and needn't be the stable one, nor switch in practice", "condition": "on its own relaxed lattice", "wall": "180° wall on (11-20), the armchair inversion boundary", "method": "Plane-wave PAW DFT at 0 K, with no applied field and no zero-point energy, in the DFT code, whose builds are named with the runs below. The main method is r²SCAN+rVV10, on whose forces the structures were relaxed. The periodic cell has 240 sites and two walls, and is 25 Å long. The learned potential PET-MAD proposed some starts and steps.", "no_result": "On relaxing in r²SCAN+rVV10, even a single domain didn't stay polar throughout. In its two polarities, 1 and 1 of its 60 rows went nearly halfway to reversing, or further.", "run_times": ["r²SCAN+rVV10 relaxation of the unit cell, with starts or steps proposed by the learned potential PET-MAD, and its Berry phases (4 atoms): 26 s on 8 vCPUs (AMD EPYC).", "r²SCAN+rVV10 relaxations and elastic bands of a clean wall in the DFT code, with starts or steps proposed by the learned potential PET-MAD (60 atoms): 322 s on 8 vCPUs (AMD EPYC).", "r²SCAN+rVV10 single points, with a search for lower electronic states (60 atoms): 61 s on 8 vCPUs (AMD EPYC).", "r²SCAN+rVV10 relaxations of the alloy's two single domains, in the DFT code, with starts or steps proposed by the learned potential PET-MAD (240 atoms): 1,408 s on 16 vCPUs (Intel Xeon 6975P-C)."]}